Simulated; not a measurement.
{"series": "Paramagnetic defects on a site of O in β-Ga₂O₃, at the charge +3", "what_changes": "what is there (a small v is a vacancy)", "about": "These values are gathered from the members' own records, and the series may have further members that aren't given here. A pair of members is compared in the methods that have both. The methods disagree on it if two put it in opposite orders, each by more than any stated margin, and it's otherwise too close to tell if one is within that margin. Signs are counted likewise. A percentage is null where the mean size is within the margin. Agreement between methods doesn't show that they're right.", "quantities": [{"quantity": "the principal hyperfine coupling of ⁶⁹Ga, for the shell and along the axis where it's largest in HSE06, in MHz", "methods_and_checks": ["These are calculated by DFT in VASP, in HSE06, a dielectric-dependent PBE0, r²SCAN and PBEsol, all at HSE06's static structure, with no spin–orbit coupling. Even in the hybrids, a small isotropic part can be off by tens of per cent or more for that reason, as each record's tests on radicals show. Each cell has one k-point. For the same spin density a coupling goes as 1/S. Against measured couplings, HSE06's median error in size was 7% for nuclei other than transition-metal guests' own, which passed our check, and 39% for those, which missed it: d³ and d⁵ ions were too small, and the d⁷ and d⁸ ions of Co, Ni and Cu too large."], "members": [{"member": "C_O, S = 1/2", "note": "on site 1 of O's 3 kinds (3 Ga at a mean 1.91 Å in the crystal); never the lowest charge", "HSE06": 108.0, "DD-PBE0": 106.0, "r²SCAN": 130.0, "PBEsol": 167.0}, {"member": "S_O, S = 1/2", "note": "on site 1 of O's 3 kinds (3 Ga at a mean 1.91 Å in the crystal); never the lowest charge", "HSE06": -49.5, "DD-PBE0": -50.1, "r²SCAN": -50.1, "PBEsol": -26.0}, {"member": "Se_O, S = 1/2", "note": "on site 1 of O's 3 kinds (3 Ga at a mean 1.91 Å in the crystal); never the lowest charge", "HSE06": -37.6, "DD-PBE0": -38.5, "r²SCAN": -35.6, "PBEsol": -7.51}], "agreement": {"margin": 1.0, "all methods": {"on_each_member's_sign": {"agree": 3, "disagree": 0}, "on_each_pair's_order": {"agree": 3, "disagree": 0}}, "DD-PBE0 against HSE06": {"on_each_member's_sign": {"agree": 3, "disagree": 0}, "on_each_pair's_order": {"agree": 3, "disagree": 0}, "mean_difference": -1.17, "mean_absolute_difference_as_percent_of_the_mean_size": 1.8, "mean_absolute_difference_in_changes_between_members_as_percent_of_their_mean_size": 0.9}, "r²SCAN against HSE06": {"on_each_member's_sign": {"agree": 3, "disagree": 0}, "on_each_pair's_order": {"agree": 3, "disagree": 0}, "mean_difference": 7.8, "mean_absolute_difference_as_percent_of_the_mean_size": 12.6, "mean_absolute_difference_in_changes_between_members_as_percent_of_their_mean_size": 14.3}, "PBEsol against HSE06": {"on_each_member's_sign": {"agree": 3, "disagree": 0}, "on_each_pair's_order": {"agree": 3, "disagree": 0}, "mean_difference": 37.5, "mean_absolute_difference_as_percent_of_the_mean_size": 57.7, "mean_absolute_difference_in_changes_between_members_as_percent_of_their_mean_size": 22.5}}}, {"quantity": "the principal hyperfine coupling of ¹⁷O, for the shell and along the axis where it's largest in HSE06, in MHz", "methods_and_checks": ["These are calculated by DFT in VASP, in HSE06, a dielectric-dependent PBE0, r²SCAN and PBEsol, all at HSE06's static structure, with no spin–orbit coupling. Even in the hybrids, a small isotropic part can be off by tens of per cent or more for that reason, as each record's tests on radicals show. Each cell has one k-point. For the same spin density a coupling goes as 1/S. Against measured couplings, HSE06's median error in size was 7% for nuclei other than transition-metal guests' own, which passed our check, and 39% for those, which missed it: d³ and d⁵ ions were too small, and the d⁷ and d⁸ ions of Co, Ni and Cu too large."], "members": [{"member": "C_O, S = 1/2", "note": "on site 1 of O's 3 kinds (3 Ga at a mean 1.91 Å in the crystal); never the lowest charge", "HSE06": -58.3, "DD-PBE0": -58.6, "r²SCAN": -66.9, "PBEsol": -53.5}, {"member": "S_O, S = 1/2", "note": "on site 1 of O's 3 kinds (3 Ga at a mean 1.91 Å in the crystal); never the lowest charge", "HSE06": -81.2, "DD-PBE0": -82.0, "r²SCAN": -82.7, "PBEsol": -63.9}, {"member": "Se_O, S = 1/2", "note": "on site 1 of O's 3 kinds (3 Ga at a mean 1.91 Å in the crystal); never the lowest charge", "HSE06": -96.0, "DD-PBE0": -96.1, "r²SCAN": -104.0, "PBEsol": -84.4}], "agreement": {"margin": 1.0, "all methods": {"on_each_member's_sign": {"agree": 3, "disagree": 0}, "on_each_pair's_order": {"agree": 3, "disagree": 0}}, "DD-PBE0 against HSE06": {"on_each_member's_sign": {"agree": 3, "disagree": 0}, "on_each_pair's_order": {"agree": 3, "disagree": 0}, "mean_difference": -0.4, "mean_absolute_difference_as_percent_of_the_mean_size": 0.5, "mean_absolute_difference_in_changes_between_members_as_percent_of_their_mean_size": 1.9}, "r²SCAN against HSE06": {"on_each_member's_sign": {"agree": 3, "disagree": 0}, "on_each_pair's_order": {"agree": 3, "disagree": 0}, "mean_difference": -6.03, "mean_absolute_difference_as_percent_of_the_mean_size": 7.7, "mean_absolute_difference_in_changes_between_members_as_percent_of_their_mean_size": 18.8}, "PBEsol against HSE06": {"on_each_member's_sign": {"agree": 3, "disagree": 0}, "on_each_pair's_order": {"agree": 3, "disagree": 0}, "mean_difference": 11.2, "mean_absolute_difference_as_percent_of_the_mean_size": 14.3, "mean_absolute_difference_in_changes_between_members_as_percent_of_their_mean_size": 33.2}}}]}